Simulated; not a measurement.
{"property": "how strain changes a point defect's energies", "host": "4H-SiC", "formula": "SiC", "defect": "S on a site of C paired with an interstitial F", "symbol": "S_C–F_i", "method": "Plane-wave PAW DFT, in a supercell of 400 sites with one k-point at Γ, Gaussian smearing of 0.01 eV and no symmetry, at 0 K and without vibrations, dispersion or spin–orbit coupling. Each charge starts from its own lowest site, structure and spin, which a search of many sites, rebonded shapes and random moves had found in r²SCAN and HSE06, without strain and with an older build. HSE06 relaxed the atoms to 0.005 eV/Å without strain, and to 0.01 at each strain of the series. DD-r²SCAN and r²SCAN each moved the atoms again, without strain. Each method has its own lattice and elastic constants, and its cutoff's middle is 510 eV in HSE06, 570 eV in DD-r²SCAN and 570 eV in r²SCAN. DD-r²SCAN is a dielectric-dependent global hybrid on r²SCAN, whose 15.1% of exact exchange is the inverse of r²SCAN's optical permittivity. G₀W₀ gives only the slope of the host's gap, on r²SCAN's orbitals and lattice and among 6×6×2 k-points. Each relaxed cell was searched for lower electronic states, with an open shell's net spin held. A strained one starts from the unstrained structure and magnetic order, so another form may come lower under strain. Dipoles come from the stress less the perfect supercell's, averaged over the defect's own symmetry. Charged formation energies have Kumagai and Oba's correction, with r²SCAN's static permittivity and its slope in the strain. Their dipoles take the band edge's own slope, in place of the program's estimated offset.", "known_error": "Against measurements, and as a share of their mean size, HSE06 missed the volumes of 12 dopants in Si, Ge, GaAs and diamond by 20% on average, the pressure shifts of 16 levels in Si, Ge, GaAs and InP by 19%, and the traceless dipoles of 6 defects in Si and diamond by 26%, with every clear sign right. Most of those levels' shifts are largely the band's own. No other host was checked, and so no oxide or nitride.", "definitions": "Strain and stress are positive in tension. The conventional cell's a lies along x and its b in the plane of x and y, and tensors are listed as xx, yy, zz, yz, xz and xy. The elastic dipole is minus the formation energy's slope in the strain, with the atoms' chemical potentials fixed. The relaxation volume is that energy's slope in the pressure, where 1 Å³ is 6.24 meV/GPa. It's the crystal's change of volume at a fixed number of sites. An atom's listed neighbours are only its nearest, and may leave out bonds that are over about a tenth longer. A charged defect's values depend on where its electrons go, and have the Fermi level tied to the valence band's top unless they name the conduction band. Where a strain splits either edge, dipoles and slopes take its mean, while the series takes the highest valence state and the lowest conduction one. Under biaxial strain the crystal is a film on the named plane with a free face, and under uniaxial stress a bar along the named direction with free sides, both by linear elasticity. Slopes are for the printed orientation under each equivalent plane or direction. The series takes at each sign the one that lowers the energy most, as if the defect could turn. Each charge is oriented and turned by itself, so the difference of two charges' printed slopes needn't be a level's. The values hold only for the printed form and its copies under the host's symmetry. Any form on an unlike site or along an unlike bond (basal instead of along c, or the reverse) wasn't strained, though it can lie close in energy and have slopes of the other sign.", "notes": ["By the search it can also take the charge +3, at which it wasn't strained."], "host_crystal": {"space_group": "P6_3mc", "a_b_c_Å": {"HSE06": [3.073, 3.073, 10.056], "DD-r²SCAN": [3.069, 3.069, 10.048], "r²SCAN": [3.078, 3.078, 10.077]}, "volume_per_atom_Å3": {"HSE06": 10.28, "DD-r²SCAN": 10.25, "r²SCAN": 10.33}, "bulk_modulus_GPa": {"HSE06": 232, "DD-r²SCAN": 235, "r²SCAN": 227}, "elastic_constants_in_HSE06_GPa": {"C11": 528, "C12": 115, "C13": 57, "C33": 577, "C44": 171, "C66": 207}, "band_gap_eV": {"HSE06": 3.15, "DD-r²SCAN": 3.51, "r²SCAN": 2.61}, "gap_under_pressure_meV_per_GPa": {"HSE06": 2.3, "DD-r²SCAN": 3.0, "r²SCAN": 2.3, "G₀W₀": 4.4}, "dipole_to_add_per_unit_charge_for_the_conduction_band_in_HSE06_eV": [-2.6, -2.6, 6.8, 0.0, 0.0, 0.0]}, "states": [{"charge": 1, "net_spin_μB": 0, "structure_in_HSE06": {"point_group_within_0.1_Å": "m", "in_words": "One F lies between the sites, with 3 Si at 1.91 to 1.94 Å, 1 S at 2.22 Å and 2 C at 2.29 Å. One S has 4 Si at 2.10 to 2.25 Å and 1 F at 2.22 Å, and lies on a site of C, which in the perfect crystal has 4 neighbours at a mean 1.88 Å. The host's other largest moves are Si by 0.36 Å.", "nearest_atoms_Å": ["F 0.79 0.45 -0.64", "S -0.79 -0.45 0.64", "Si -0.64 -0.37 -1.60", "Si 2.38 -0.39 -1.34", "Si 0.86 2.26 -1.34", "Si -2.50 -1.45 1.33", "Si 1.09 -1.42 1.29", "Si -0.68 1.66 1.29", "C 2.49 -0.43 0.61", "C 0.87 2.37 0.61"]}, "Bader_charges_and_volumes_in_HSE06": "F -0.97 e and 7.6 Å³; S -1.57 e and 18.9 Å³; the perfect host's C -2.87 e and 16.3 Å³; the perfect host's Si +2.87 e and 4.3 Å³", "elastic_dipole_eV": {"HSE06": [25.7, 25.6, 23.4, -0.3, -0.5, 0.1], "DD-r²SCAN": [26.1, 26.0, 23.9, -0.3, -0.5, 0.1], "r²SCAN": [25.9, 25.8, 23.5, -0.3, -0.5, 0.1]}, "relaxation_volume_Å3": {"HSE06": 17.2, "DD-r²SCAN": 17.3, "r²SCAN": 17.7}, "relaxation_volume_with_the_Fermi_level_at_the_conduction_band_Å3": {"HSE06": 17.5, "DD-r²SCAN": 17.8, "r²SCAN": 18.1}, "slopes_of_the_formation_energy": {"meV_per_%_of_biaxial_strain": {"(0 0 1)": {"HSE06": -467, "DD-r²SCAN": -477, "r²SCAN": -476}}, "meV_per_%_of_strain_under_uniaxial_stress": {"[1 0 0], [1 1 0]": {"HSE06": -185, "DD-r²SCAN": -191, "r²SCAN": -191}, "[0 1 0]": {"HSE06": -184, "DD-r²SCAN": -189, "r²SCAN": -189}}}}, {"charge": 0, "net_spin_μB": 1, "structure_in_HSE06": {"point_group_within_0.04_Å": "m", "in_words": "One F lies between the sites, with 3 Si at 1.88 to 1.94 Å. One S has 4 Si at 2.18 to 2.25 Å and 1 F at 2.27 Å, and lies 0.20 Å from a site of C, which in the perfect crystal has 4 neighbours at a mean 1.88 Å. The host's other largest moves are Si by 0.50 Å. The largest moments, in μB, are 0.17 on Si.", "nearest_atoms_Å": ["F 0.00 -0.93 -0.66", "S 0.00 0.93 0.66", "Si 0.00 0.71 -1.58", "Si 1.53 -1.90 -1.35", "Si -1.53 -1.90 -1.35", "Si 0.00 2.99 1.36", "Si 1.76 -0.27 1.27", "Si -1.76 -0.27 1.27"]}, "Bader_charges_and_volumes_in_HSE06": "F -0.97 e and 7.6 Å³; S -1.55 e and 19.0 Å³", "elastic_dipole_eV": {"HSE06": [24.9, 25.4, 25.9, 0.1, 0.0, 0.0], "DD-r²SCAN": [25.2, 25.4, 26.9, 0.1, 0.0, 0.0], "r²SCAN": [24.9, 25.3, 26.1, 0.0, 0.0, 0.0]}, "relaxation_volume_Å3": {"HSE06": 17.5, "DD-r²SCAN": 17.6, "r²SCAN": 18.0}, "slopes_of_the_formation_energy": {"meV_per_%_of_biaxial_strain": {"(0 0 1)": {"HSE06": -451, "DD-r²SCAN": -456, "r²SCAN": -456}}, "meV_per_%_of_strain_under_uniaxial_stress": {"[1 0 0]": {"HSE06": -175, "DD-r²SCAN": -181, "r²SCAN": -180}, "[1 1 0], [0 1 0]": {"HSE06": -180, "DD-r²SCAN": -183, "r²SCAN": -184}}}}, {"charge": -1, "net_spin_μB": 0, "structure_in_HSE06": {"point_group_within_0.1_Å": "m", "in_words": "One F lies between the sites, with 3 Si at 1.87 to 1.93 Å. One S has 4 Si at 2.20 to 2.30 Å and 1 F at 2.32 Å, and lies 0.24 Å from a site of C, which in the perfect crystal has 4 neighbours at a mean 1.88 Å. The host's other largest moves are Si by 0.65 Å.", "nearest_atoms_Å": ["F 0.00 -0.94 -0.67", "S 0.00 0.94 0.67", "Si 0.00 0.70 -1.56", "Si 1.52 -1.91 -1.35", "Si -1.52 -1.91 -1.35", "Si 1.74 -0.27 1.26", "Si -1.74 -0.27 1.26", "Si 0.00 3.12 1.41"]}, "Bader_charges_and_volumes_in_HSE06": "F -0.98 e and 7.6 Å³; S -1.53 e and 19.1 Å³", "elastic_dipole_eV": {"HSE06": [23.9, 26.8, 28.7, 0.3, 0.0, 0.0], "DD-r²SCAN": [24.3, 27.2, 29.7, 0.5, 0.0, 0.0], "r²SCAN": [23.9, 26.6, 28.7, 0.1, 0.0, 0.0]}, "relaxation_volume_Å3": {"HSE06": 18.3, "DD-r²SCAN": 18.5, "r²SCAN": 18.7}, "relaxation_volume_with_the_Fermi_level_at_the_conduction_band_Å3": {"HSE06": 17.9, "DD-r²SCAN": 18.0, "r²SCAN": 18.3}, "slopes_of_the_formation_energy": {"meV_per_%_of_biaxial_strain": {"(0 0 1)": {"HSE06": -450, "DD-r²SCAN": -460, "r²SCAN": -454}}, "meV_per_%_of_strain_under_uniaxial_stress": {"[1 0 0]": {"HSE06": -161, "DD-r²SCAN": -166, "r²SCAN": -166}, "[1 1 0], [0 1 0]": {"HSE06": -187, "DD-r²SCAN": -193, "r²SCAN": -190}}}}], "levels": [{"transition": "(+1/0)", "above_the_valence_band_eV": {"HSE06": 2.79, "DD-r²SCAN": 2.91, "r²SCAN": 2.29}, "growth_of_its_distance_from_the_valence_band_meV_per_GPa": {"HSE06": 2, "DD-r²SCAN": 2, "r²SCAN": 2}, "growth_of_its_distance_from_the_conduction_band_meV_per_GPa": {"HSE06": 0, "DD-r²SCAN": 1, "r²SCAN": 1}}, {"transition": "(0/-1)", "notes": ["In r²SCAN it lies outside the gap."], "above_the_valence_band_eV": {"HSE06": 3.07, "DD-r²SCAN": 3.26, "r²SCAN": 2.63}, "growth_of_its_distance_from_the_valence_band_meV_per_GPa": {"HSE06": 5, "DD-r²SCAN": 5, "r²SCAN": 4}, "growth_of_its_distance_from_the_conduction_band_meV_per_GPa": {"HSE06": -3, "DD-r²SCAN": -2, "r²SCAN": -2}}], "agreement_of_the_methods": "Each of the defect's volumes and slopes has 3 methods. Of the 15 that aren't close to zero, they agree on every sign, and their range is a median 3% of the largest size. They agree on the order of the charges' volumes.", "series_in_HSE06": {"hydrostatic_pressure": {"volume_change_%": [-1.5, 0.0, 1.5], "pressure_GPa": [3.6, 0.0, -3.38], "band_gap_eV": [3.153, 3.146, 3.138], "charge_+1": {"change_in_formation_energy_meV": [379, 0, -367], "the_same_at_the_conduction_band_meV": [386, 0, -375], "mean_distance_from_F_to_its_3_nearest_Si_Å": [1.919, 1.926, 1.933], "mean_distance_from_S_to_its_4_nearest_Si_Å": [2.182, 2.193, 2.203]}, "charge_0": {"change_in_formation_energy_meV": [386, 0, -375], "mean_distance_from_F_to_its_3_nearest_Si_Å": [1.913, 1.92, 1.926], "mean_distance_from_S_to_its_4_nearest_Si_Å": [2.203, 2.213, 2.224]}, "charge_-1": {"change_in_formation_energy_meV": [402, 0, -393], "mean_distance_from_F_to_its_3_nearest_Si_Å": [1.904, 1.91, 1.916], "mean_distance_from_S_to_its_4_nearest_Si_Å": [2.224, 2.236, 2.248]}, "(+1/0)_above_the_valence_band_eV": [2.802, 2.795, 2.787], "(0/-1)_above_the_valence_band_eV": [3.09, 3.074, 3.057]}, "biaxial_strain_on_(0 0 1)": {"strain_%": [-2.0, -1.0, 0.0, 1.0, 2.0], "stress_GPa": [-13.7, -6.58, 0.0, 6.06, 11.62], "volume_change_per_unit_strain": 1.8, "band_gap_eV": [2.986, 3.073, 3.146, 3.145, 3.042], "rise_of_the_valence_top_beyond_its_mean_slope_meV": [13, 3, 0, 64, 161], "charge_+1": {"change_in_formation_energy_meV": [961, 474, 0, -400, -758], "the_same_at_the_conduction_band_meV": [801, 401, 0, -401, -862], "mean_distance_from_F_to_its_3_nearest_Si_Å": [1.902, 1.914, 1.926, 1.938, 1.949], "mean_distance_from_S_to_its_4_nearest_Si_Å": [2.171, 2.181, 2.193, 2.204, 2.217]}, "charge_0": {"change_in_formation_energy_meV": [894, 449, 0, -454, -925], "mean_distance_from_F_to_its_3_nearest_Si_Å": [1.898, 1.909, 1.92, 1.93, 1.94], "mean_distance_from_S_to_its_4_nearest_Si_Å": [2.19, 2.202, 2.213, 2.224, 2.233]}, "charge_-1": {"change_in_formation_energy_meV": [861, 441, 0, -518, -1080], "mean_distance_from_F_to_its_3_nearest_Si_Å": [1.891, 1.901, 1.91, 1.919, 1.928], "mean_distance_from_S_to_its_4_nearest_Si_Å": [2.208, 2.222, 2.236, 2.25, 2.264]}, "(+1/0)_above_the_valence_band_eV": [2.728, 2.771, 2.795, 2.74, 2.627], "(0/-1)_above_the_valence_band_eV": [3.04, 3.065, 3.074, 3.01, 2.919], "notes": ["At -2%, (0/-1) lies in the conduction band, so the charge -1 isn't stable in the gap there, though the supercell holds it."]}, "uniaxial_stress_along_[1 0 0]_unless_another_is_named": {"strain_%": [-1.0, 0.0, 1.0], "stress_GPa": [-5.12, 0.0, 4.87], "volume_change_per_unit_strain": 0.71, "band_gap_eV": [3.04, 3.146, 3.069], "rise_of_the_valence_top_beyond_its_mean_slope_meV": [55, 0, 50], "charge_+1": {"direction": ["[0 1 0]", null, "[1 0 0]"], "change_in_formation_energy_meV": [238, 0, -136], "the_same_at_the_conduction_band_meV": [131, 0, -213], "mean_distance_from_F_to_its_3_nearest_Si_Å": [1.922, 1.926, 1.931], "mean_distance_from_S_to_its_4_nearest_Si_Å": [2.189, 2.193, 2.198]}, "charge_0": {"direction": ["[1 0 0]", null, "[1 1 0]"], "change_in_formation_energy_meV": [172, 0, -187], "mean_distance_from_F_to_its_3_nearest_Si_Å": [1.915, 1.92, 1.923], "mean_distance_from_S_to_its_4_nearest_Si_Å": [2.209, 2.213, 2.217]}, "charge_-1": {"direction": ["[1 0 0]", null, "[1 1 0]"], "change_in_formation_energy_meV": [101, 0, -245], "mean_distance_from_F_to_its_3_nearest_Si_Å": [1.906, 1.91, 1.913], "mean_distance_from_S_to_its_4_nearest_Si_Å": [2.232, 2.236, 2.242]}, "(+1/0)_above_the_valence_band_eV": [2.729, 2.795, 2.743], "(0/-1)_above_the_valence_band_eV": [3.003, 3.074, 3.016]}}, "run_times": ["HSE06 relaxation and search for lower states of the perfect supercell, in the DFT code (400 atoms): 40 s on one H200.", "HSE06 relaxation and search for lower states, in the DFT code, 3 runs (401 atoms): 42 to 48 s each on one H100.", "HSE06 relaxations and searches for lower states under strain of the perfect supercell, in the DFT code, 3 runs (400 atoms): 72 to 78 s each on one H200.", "HSE06 relaxations and searches for lower states under strain of the perfect supercell, in the DFT code, 2 runs (400 atoms): 73 to 140 s each on one H100.", "HSE06 relaxations and searches for lower states under strain, in the DFT code, 3 runs (401 atoms): 280 to 308 s each on one H100.", "DD-r²SCAN relaxation and search for lower states of the perfect supercell, in the DFT code (400 atoms): 55 s on one H200.", "DD-r²SCAN relaxation and search for lower states, in the DFT code, 3 runs (401 atoms): 62 to 82 s each on one H100.", "r²SCAN relaxation and search for lower states of the perfect supercell, in the DFT code (400 atoms): 135 s on 16 vCPUs (AMD EPYC).", "r²SCAN relaxation and search for lower states, in the DFT code, 3 runs (401 atoms): 229 to 417 s each on 16 vCPUs (AMD EPYC 9755)."]}